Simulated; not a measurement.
{"formula": "Na3EuI6", "space_group": "C2", "property": "orbital make-up of the electronic states", "method": {"name": "r²SCAN+rVV10, with Löwdin's projections of the states", "program": "our DFT code", "known_error": "In our tests on 61 crystals, our DFT code and VASP agreed within 0.05 eV on a centre and 1 point on a share nine times in ten, but another choice of orbitals often changes a share by 10 to 60% of itself, and typically moves a centre by 0.1 eV, or by 0.3 for an early metal's d and 0.7 for a metal's p."}, "notes": ["Our DFT code projects the states on free atoms' orbitals, made orthogonal by Löwdin's method, and our own script averages over energy, so counts and shares are approximate.", "A shell's centre is the mean energy of the middle 80% of its filled states, over all its element's atoms, and its marks are the means around their 10% and 90% points. Its count includes its share of the bonds, so a formally empty shell has one too.", "Energies are from the valence-band top, and states are counted down to −12 eV, or −17 for Eu 5d and I 5p. A shell may have gaps between its marks, so its centre is a mean and needn't be a level. Weight in a distant band can pull a mark far out, and the centre too.", "The shares of the highest filled and the lowest empty state are means over any states that are degenerate with them. Those within 0.3 eV can differ, since a flatter band nearby can outweigh that state.", "The rest of the states lies in shells that aren't named, such as most elements' outer s, or in no orbital, as between the atoms. Most metals' empty p shells aren't projected on, so their neighbours' counts and shares take in part of that weight.", "The d shell of Eu is wide enough to take in part of the neighbours' states, so its weight in the filled states can be too high.", "These states are calculated without spin–orbit coupling, which would split Eu 4f and I 5p, and could mix or swap the make-up of the band edges.", "The remaining notes are on the crystal's structure and ground state.", "r²SCAN can make the volume of a compound of divalent Eu 5% too small.", "r²SCAN puts europium's filled 4f states too high, so the real gap may be much wider than r²SCAN's.", "r²SCAN+rVV10 can choose the wrong magnetic order, or give one to a crystal that really has none."], "structure": {"cell": {"a": 7.886, "b": 13.632, "c": 7.529, "beta": 110.51}, "sites": [["Na", "2a", 0, 0, 0], ["Na", "2a", 0, 0.3352, 0], ["Na", "2b", 0, 0.8356, 0.5], ["Eu", "2a", 0, 0.6657, 0], ["I", "4c", 0.2472, 0.8303, 0.2494], ["I", "4c", 0.2453, 0.6675, 0.7529], ["I", "4c", 0.2483, 0.5036, 0.2516]], "relaxed_in": "r²SCAN+rVV10", "starting_structure": "a guess, made by putting other elements into another crystal's structure, and relaxing or resizing it with learned potentials"}, "values": {"filled_shells": {"Eu 5d": {"electrons_per_atom": 1.7, "centre_eV": null, "lower_mark_eV": null, "upper_mark_eV": -0.9}, "Eu 4f": {"electrons_per_atom": 6.5, "centre_eV": -0.91, "lower_mark_eV": -1.4, "upper_mark_eV": -0.4}, "I 5p": {"electrons_per_atom": 5.5, "centre_eV": -1.12, "lower_mark_eV": -2.1, "upper_mark_eV": -0.3}}, "shares_within_0.3_eV_of_the_valence_band_top_percent": {"I 5p": 87, "Eu 4f": 12, "Eu 5d": 1, "the rest": 1}, "shares_within_0.3_eV_of_the_conduction_band_bottom_percent": {"Eu 4f": 53, "I 5p": 46, "the rest": 1}, "shares_of_the_highest_filled_state_percent": {"I 5p": 86, "Eu 4f": 13, "the rest": 1}, "shares_of_the_lowest_empty_state_percent": {"Eu 4f": 63, "I 5p": 34, "the rest": 2}}, "ground_state": {"method": "r²SCAN+rVV10", "program": "our DFT code", "energy_above_hull_meV_per_atom": 45, "magnetic_order": "antiferromagnetic"}, "notes_on_the_results": {"notes": ["Part of Eu 5d lies far down, among the s bands, which pull its lower mark down to −11.3 eV, and can pull its centre too, which comes out at −2.91 eV, so neither is given as a value."]}, "run_times": {"this_property": ["Our DFT code, r²SCAN+rVV10 single point with density of states (20 atoms, 75 k-points, 324-point k-mesh for the density of states, spin-polarised): 7.1 min on 16 vCPUs (Intel Xeon)."]}}